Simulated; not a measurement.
{"material": "amorphous Si₄₅Y₂₉Al₂₁Ti₅ oxynitride with 30% N", "family": "silicate, aluminate and oxynitride glasses", "design": {"Al": 21, "Mg": 0, "Sr": 0, "La": 0, "Y": 29, "Sc": 0, "Ta": 0, "Ti": 5, "nitrogen": 30}, "nominal_atomic_percent": {"Si": 17.84, "Y": 11.5, "Al": 8.33, "Ti": 1.98, "O": 42.24, "N": 18.1}, "method": "One small cell of this glass, which a learned potential quenched from the melt. r²SCAN in the DFT code relaxed the atoms without spin, in a cell whose volume the potential had set, and HSE06 was run on the result. A gap lies between a cell's highest filled and lowest empty levels at Γ, so tail and defect states count. The formation energy is from the elements' crystals and O₂ and N₂ molecules, with no correction. The quench is many orders of magnitude faster than any real melt's, and the glass has no hydrogen or pores, so a deposited film may be denser or lighter. This composition may crystallise, unmix or lose nitrogen when it is really melted.", "check_against_measurements": "None of these values has been checked against measurements.", "atoms_in_the_cell": {"Al": 7, "N": 14, "O": 33, "Si": 13, "Ti": 2, "Y": 9}, "shows_crystalline_order": false, "formation_energy_ev_per_atom": -2.655, "r2scan_gap_ev": 2.207, "hse06_gap_ev": 3.387, "relaxation": {"converged": true, "steps": 6, "energy_change_ev": -0.113, "largest_force_left_ev_per_angstrom": 0.046}, "structure_from_the_learned_potential": {"cubic_cell_side_angstrom": 9.946, "positions_angstrom": {"Al": [[1.595, 9.062, 6.292], [1.433, 7.115, 4.101], [2.994, 4.057, 4.486], [4.558, 8.519, 3.974], [2.66, 8.383, 8.862], [0.523, 8.781, 1.586], [6.699, 7.798, 6.933]], "N": [[8.814, 0.33, 9.376], [0.662, 5.715, 7.204], [9.657, 6.994, 4.635], [1.855, 8.282, 2.773], [3.149, 6.634, 8.301], [6.962, 9.627, 7.295], [3.142, 4.763, 6.19], [5.677, 7.945, 5.365], [9.941, 8.963, 7.199], [7.196, 6.541, 3.378], [6.256, 9.878, 0.272], [1.026, 8.385, 9.76], [5.149, 4.458, 8.295], [8.743, 8.234, 2.039]], "O": [[9.011, 4.419, 5.678], [8.509, 7.577, 9.184], [3.647, 1.047, 1.27], [2.217, 7.387, 5.736], [0.806, 0.138, 5.083], [4.207, 3.548, 3.326], [2.87, 2.873, 8.061], [4.888, 6.118, 0.476], [6.927, 3.907, 3.098], [9.421, 4.724, 2.693], [8.157, 4.26, 8.588], [1.464, 5.297, 0.95], [8.264, 2.401, 0.912], [2.907, 9.47, 7.449], [6.049, 1.535, 3.118], [1.942, 5.356, 3.532], [3.813, 8.637, 0.217], [0.238, 0.703, 1.684], [8.881, 1.84, 6.348], [5.457, 3.232, 1.047], [3.672, 9.888, 4.621], [6.727, 2.058, 8.584], [7.958, 6.585, 6.691], [7.675, 5.324, 0.942], [5.193, 8.927, 2.354], [5.892, 5.111, 5.353], [8.08, 9.275, 4.357], [4.408, 6.715, 3.538], [5.888, 7.152, 8.377], [0.743, 2.478, 9.554], [1.894, 2.726, 4.882], [4.946, 2.564, 6.375], [1.653, 3.067, 2.215]], "Si": [[4.708, 9.779, 0.999], [2.322, 6.092, 6.894], [4.047, 3.675, 7.227], [5.797, 6.444, 4.5], [9.598, 1.564, 0.335], [5.601, 3.018, 2.698], [9.585, 8.796, 8.838], [8.466, 7.766, 3.658], [7.828, 5.123, 2.578], [1.035, 4.536, 2.354], [9.317, 6.008, 6.02], [7.146, 0.463, 8.822], [4.734, 6.051, 8.765]], "Ti": [[8.917, 0.082, 5.995], [6.985, 3.475, 9.792]], "Y": [[0.737, 3.173, 6.65], [7.029, 3.8, 6.613], [2.913, 2.884, 0.321], [3.169, 6.827, 1.607], [7.646, 0.437, 2.251], [2.039, 1.002, 3.436], [9.646, 5.715, 9.358], [6.779, 7.451, 0.672], [4.797, 0.353, 6.429]]}}, "structure_relaxed_by_dft": {"cubic_cell_side_angstrom": 9.946, "positions_angstrom": {"Al": [[1.584, 9.072, 6.286], [1.429, 7.126, 4.107], [3.016, 4.06, 4.494], [4.548, 8.505, 3.973], [2.644, 8.373, 8.866], [0.524, 8.761, 1.586], [6.71, 7.815, 6.938]], "N": [[8.792, 0.329, 9.406], [0.659, 5.734, 7.195], [9.661, 6.993, 4.633], [1.873, 8.272, 2.764], [3.151, 6.626, 8.309], [6.994, 9.656, 7.278], [3.123, 4.744, 6.205], [5.644, 7.94, 5.388], [9.94, 8.996, 7.204], [7.211, 6.537, 3.414], [6.227, 9.885, 0.259], [1.001, 8.355, 9.751], [5.191, 4.482, 8.261], [8.737, 8.247, 2.042]], "O": [[9.019, 4.421, 5.677], [8.482, 7.598, 9.146], [3.618, 1.017, 1.312], [2.222, 7.39, 5.733], [0.8, 0.132, 5.073], [4.215, 3.541, 3.335], [2.894, 2.887, 8.078], [4.896, 6.115, 0.463], [6.919, 3.904, 3.081], [9.42, 4.722, 2.718], [8.165, 4.283, 8.584], [1.448, 5.306, 0.969], [8.287, 2.419, 0.894], [2.9, 9.456, 7.45], [6.038, 1.532, 3.1], [1.944, 5.342, 3.543], [3.78, 8.627, 0.227], [0.242, 0.704, 1.679], [8.872, 1.851, 6.381], [5.443, 3.216, 1.031], [3.678, 9.894, 4.597], [6.754, 2.079, 8.599], [7.933, 6.571, 6.658], [7.686, 5.322, 0.95], [5.184, 8.887, 2.333], [5.865, 5.088, 5.341], [8.077, 9.259, 4.381], [4.424, 6.7, 3.545], [5.876, 7.2, 8.387], [0.773, 2.443, 9.524], [1.93, 2.71, 4.886], [4.944, 2.543, 6.403], [1.632, 3.054, 2.214]], "Si": [[4.685, 9.757, 1.007], [2.328, 6.097, 6.895], [4.068, 3.676, 7.236], [5.811, 6.441, 4.522], [9.615, 1.565, 0.331], [5.598, 3.018, 2.674], [9.571, 8.816, 8.837], [8.467, 7.771, 3.661], [7.829, 5.126, 2.589], [1.03, 4.533, 2.365], [9.306, 6.01, 6.008], [7.14, 0.47, 8.822], [4.751, 6.064, 8.757]], "Ti": [[8.881, 0.098, 6.016], [6.982, 3.503, 9.761]], "Y": [[0.759, 3.184, 6.668], [7.055, 3.806, 6.591], [2.923, 2.847, 0.33], [3.185, 6.804, 1.627], [7.652, 0.454, 2.208], [2.034, 1.002, 3.441], [9.665, 5.775, 9.34], [6.793, 7.452, 0.674], [4.788, 0.328, 6.414]]}}, "run_times": ["a learned potential's quench at 7 K/ps in LAMMPS, 4 melts to a run, 4 runs (401 atoms): 4,812 to 4,849 s each on 4 vCPUs (AMD EPYC).", "a learned potential's quench of 6 small cells in LAMMPS (78 atoms): 243 s on 4 vCPUs (Intel Xeon).", "r²SCAN relaxation, 6 runs (78 to 81 atoms): 16 to 114 s each on 16 vCPUs (AMD EPYC, Intel Xeon).", "r²SCAN single point, 6 runs (78 to 81 atoms): 5 to 28 s each on 16 vCPUs (AMD EPYC, Intel Xeon).", "HSE06 single point, 6 runs (78 to 81 atoms): 13 to 29 s each on 16 vCPUs (AMD EPYC, Intel Xeon)."]}